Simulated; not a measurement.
{"formula": "NbMoTe4", "space_group": "Pm", "property": "plasma frequency and Fermi velocity", "method": {"name": "r²SCAN+rVV10", "program": "The DFT code and BoltzTraP2 26.3.1", "known_error": "In our tests on 28 metals, its plasma frequencies missed the measured ones by 13% in the median and were mostly too high, most of all in the magnets Fe and FeSn, at 1.7 and 2.6 times the measured."}, "notes": ["BoltzTraP2 interpolated the bands from 1379 irreducible k-points. The sums over the Fermi surface are at 300 K, without spin–orbit coupling. The plasma frequency is Drude's, unscreened. All electrons are taken to have one mean free path λ, which isn't calculated. Correlations that make electrons heavier are left out.", "These are the figures of the magnetic order that is given, and can change much with that order."], "caution": "Some of these results are doubtful; see the notes after them.", "structure": {"cell": {"a": 6.291, "b": 3.639, "c": 7.187, "beta": 107.16}, "sites": [["Nb", "1a", 0, 0, 0], ["Mo", "1b", 0.4748, 0.5, -0.001], ["Te", "1a", 0.5656, 0, 0.7465], ["Te", "1a", 0.7352, 0, 0.2517], ["Te", "1b", 0.0655, 0.5, 0.7292], ["Te", "1b", 0.2481, 0.5, 0.2685]], "relaxed_in": "r²SCAN+rVV10", "starting_structure": "a guess, made by putting other elements into another crystal's structure, and relaxing or resizing it with learned potentials"}, "values": {"plasma_frequency_eV": 0.58, "rms_fermi_velocity_1e5_m_per_s": 1.69, "resistivity_times_mean_free_path_1e-16_ohm_m2": 276, "lowest_plasma_frequency_eV": 0.48, "highest_plasma_frequency_eV": 0.64, "resistivity_times_mean_free_path_along_best_axis_1e-16_ohm_m2": 215, "resistivity_times_mean_free_path_along_worst_axis_1e-16_ohm_m2": 401}, "ground_state": {"method": "r²SCAN+rVV10", "program": "dft", "energy_above_hull_meV_per_atom": 10, "magnetic_order": "antiferromagnetic"}, "notes_on_the_results": {"notes": ["The plasma frequency is 0.64 eV at 5° from a, 0.61 at 5° from the normal to the ab plane and 0.48 along b, with a root mean square of 0.58. On their own k-mesh, these sums have 0.12 states per eV and atom at the Fermi level.", "The resistivity times λ is 215 × 10⁻¹⁶ Ω m² at 6° from a, 270 at 6° from the normal to the ab plane and 401 along b, with a harmonic mean of 276.", "In this method it has few carriers, whose number rests on a slight overlap of the bands, so these figures are only rough.", "The remaining notes are on the crystal's structure and ground state.", "DFT often gives a metal weak moments that the real one lacks, so this one's may not be real.", "The ground state's bands, in r²SCAN+rVV10, touch or overlap only slightly, and that functional can close a real gap.", "Spin–orbit coupling takes the ground state's density of states at the Fermi level from 0.16 to 0.22 per eV per atom."]}, "run_times": {"this_property": ["r²SCAN+rVV10 single point with band energies, 8 runs (12 atoms, 384 k-points, spin-polarised): from 64 s (bands at 70 k-points) to 3.0 min (bands at 690 k-points) on 16 vCPUs (AMD EPYC), summing to 16 min.", "BoltzTraP2, band interpolation and Boltzmann transport, 4 runs (12 atoms, 8 bands): from 4 s (70 irreducible k-points) to 15 s (1,379 irreducible k-points) on 4 vCPUs (AMD EPYC), summing to 29 s.", "Together these used 4.2 vCPU-hours."]}}